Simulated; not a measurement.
{"material": "Pnnm CrB₄(100) on Pnma AlO₂H(100)", "family": "metals on semiconductors and insulators", "design": {"substrate": "AlO2H", "film": "CrB4", "fit": 1}, "method": "One abrupt interface between two stoichiometric slabs in vacuum, at 0 K, with the film strained to the substrate. Indices are on the axes of each space group's standard setting. Each crystal was relaxed beforehand in r²SCAN+rVV10 in VASP. The learned potential PET-MAD ranked its faces and endings, and with D3 chose the arrangement, and but for magnetic metals and some other magnets set the film's thinning and inner displacements and each slab's far face, which DFT holds as they are. r²SCAN+rVV10 in our DFT code (PAW, 480 eV, dipole correction) relaxed up to 6 Å on each side of the interface, and the same atoms of each slab alone, for up to three pairs of endings. The values are those of the pair with the highest work of separation less the cost of its two cuts, which is the potential's less what the bare slabs gain in DFT. Band edges are those of the unstrained bulk crystals in HSE06, plus any spin–orbit shift from r²SCAN in VASP, lined up by the atoms' potentials in each slab's middle, and followed to the interface along any field there.", "check_against_measurements": {"summary": "The barriers were compared with published measurements on 249 pairs, whatever face was measured and with a pair's two barriers related by its measured gap, and were 0.45 eV off for electrons and 0.53 for holes (root mean square), with the largest misses on wide gaps. Their differences between two substrates under one metal beat predicting none, though for electrons only narrowly without the gaps of over 5 eV, but those between two metals on one substrate didn't: they were 0.44 eV off against 0.38, though 70% of those measured at 0.2 eV or more had the right sign. The works were compared with those of 62 pairs, mostly from liquid drops on ceramics or glass and then raised by 28% (the median by which the solid metals' calculated surface energies exceed their liquids' measured surface tensions), and were 0.76 J/m² too high on average, most of all on nitrides, SiC and diamond, and their differences were worse than predicting none (1.04 against 0.54 J/m²). The dipole is unchecked. Where two metals' barriers were calculated to differ by 0.65 eV or more, the measured difference was typically a third of that, so a ranking of metals is the calculation's, and may not hold in real contacts. The 25 electron barriers that were calculated at 0.6 eV or less, with 1.5 eV or more for holes, were 0.5 eV too low on average. About a fifth of the library was added after this comparison: most of its magnets, ordered alloys and semimetals, every crystal of over 24 atoms, and those with Pr, Nd or a noble gas. Eleven electron barriers with those metals, seven of them Cr's, were then 0.77 eV off, or 0.43 without Cr on BN, which was 2.2 eV too low. Three more were stopped unfinished.", "properties": {"electron barrier": {"bar": "missed, with an error in a change of substrate of 0.63 eV, against a bar of 0.40 and 1.31 for predicting no change", "least_change_taken_as_resolved": "0.65 eV"}, "hole barrier": {"bar": "missed, with an error in a change of substrate of 0.80 eV, against a bar of 0.40 and 1.71 for predicting no change", "least_change_taken_as_resolved": "0.8 eV"}}, "failed": {"a barrier's change between two metals on one substrate": "an error of 0.44 eV, against a bar of 0.40 and 0.38 for predicting no change", "work of separation": "an error in a change of 1.04 J/m², against a bar of 0.45 and 0.54 for predicting no change"}}, "known_limit": "Against measurements of liquid metals on crystals with a gap, this method's works of separation did worse than predicting no change. They are those of ideal, clean faces, and can be many times the measured ones, above all on diamond, SiC and nitrides.", "warnings": ["Nothing tests how far the two crystals would react in time, or whether this interface could be grown. Other faces, endings or oxygen contents can give very different values."], "caution": "Some of these results are doubtful; see the notes after them.", "substrate": {"formula": "AlO2H", "space_group": "Pnma", "lattice_lengths_A": [9.377, 2.834, 4.359], "face": "(100)", "cells_in_the_ending": 1, "outer_planes_before_relaxing": "O, H at 0.3 Å, Al at 0.8 Å, O at 1.4 Å", "on_the_relaxed_bare_face": "each element's outermost atom lies at a depth of 0.0 Å for H, 0.1 Å for O and 1.1 Å for Al", "hse06_gap_eV": 7.85, "r2scan_rvv10_gap_without_spin_orbit_coupling_eV": 6.74, "spin_orbit_coupling_included": false, "bare_ionisation_energy_eV": 7.9, "bare_electron_affinity_eV": 0.05}, "film": {"formula": "CrB4", "space_group": "Pnnm", "lattice_lengths_A": [4.706, 5.452, 2.845], "face": "(100)", "cells_in_the_ending": 1, "outer_planes_before_relaxing": "Cr, B₂ at 0.9 Å, B₂ at 1.4 Å, Cr at 2.4 Å", "on_the_relaxed_bare_face": "each element's outermost atom lies at a depth of 0.0 Å for Cr and 0.8 Å for B", "note": "The lattice lengths are the unstrained crystal's, and the bare levels the strained film's.", "bare_work_function_eV": 3.78}, "fit": "4 cells of CrB₄(100) on 5 of AlO₂H(100), with [001] along [010], in 61.8 Å² and 260 atoms; the film is strained by +0.0% and −0.4% in the plane and +0.1% along its normal", "values": {"electron_barrier_eV": 2.83, "hole_barrier_eV": 5.02, "work_of_separation_J_per_m2": 1.35, "shortest_distance_across_A": 1.87, "interface_dipole_eV": 0.9}, "standard_errors": {}, "definitions": {"electron_barrier_eV": "The substrate's conduction edge less the Fermi level.", "hole_barrier_eV": "The Fermi level less the substrate's valence edge.", "work_of_separation_J_per_m2": "The energy to part the interface into two relaxed slabs, with the film still strained.", "shortest_distance_across_A": "The shortest distance between an atom of the substrate and one of the film.", "interface_dipole_eV": "How far joining raises the film's levels against the substrate's, from where a common vacuum level puts them."}, "search": ["the learned potential PET-MAD, with D3's dispersion, relaxed 48 placings of 3 pairs of endings, and has a work of separation of 1.36 J/m² for this one", "AlO₂H ends, before relaxing and in one cell of its face, in O, H at 0.3 Å, Al at 0.8 Å, O at 1.4 Å", "CrB₄ ends, before relaxing and in one cell of its face, in Cr, B₂ at 0.9 Å, B₂ at 1.4 Å, Cr at 2.4 Å"], "other_endings": ["in the same DFT with CrB₄ ending in B₂, B₂ at 0.7 Å, Cr at 1.6 Å, B₂ at 2.5 Å, which ranks 0.68 J/m² behind: electron barrier 2.06 eV, hole barrier 5.79 eV, dipole +2.29 eV and work of separation 0.66 J/m², with a bare work function of 4.40 eV for CrB₄ and B–O nearest across (its joined cell's furthest atom, of H, moved 1.23 Å; less sure, for a rearranged joined cell)", "in the same DFT with CrB₄ ending in B, B at 0.5 Å, Cr at 1.3 Å, B₂ at 2.2 Å (the cut goes through a plane of B₃, and leaves it partly filled, with B), which ranks 0.76 J/m² behind: electron barrier 3.08 eV, hole barrier 4.77 eV, dipole +1.67 eV and work of separation 0.45 J/m², with a bare work function of 4.80 eV for CrB₄ and B–O nearest across (its joined cell's furthest atom, of H, moved 1.34 Å; less sure, for a rearranged joined cell)"], "bonding": "shortest distance across 1.87 Å (B–H, the film's atom first); contacts within 1.17 times their covalent radii and 0.7 Å of both atoms' shortest: Cr–O 6.5 per nm² at 2.00–2.37 Å", "structure": {"cell_A": [[2.834, 0.0, 0.0], [0.0, 21.797, 0.0], [0.0, 0.0, 44.8]], "symbols": "O H Al O O Al H O O H Al O O Al H O O H Al O O Al H O O H Al O O Al H O O H Al O O Al H O O H Al O O Al H O O H Al O O Al H O O H Al O O Al H O O H Al O O Al H O O H Al O O Al H O O H Al O O Al H O O H Al O O Al H O O H Al O O Al H O O H Al O O Al H O O H Al O O Al H O O H Al O O Al H O O H Al O O Al H O O H Al O O Al H O O H Al O O Al H O O H Al O O Al H O B B B B Cr B B B B Cr B B B B Cr B B B B Cr B B B B Cr B B B B Cr B B B B Cr B B B B Cr B B B B Cr B B B B Cr B B B B Cr B B B B Cr B B B B Cr B B B B Cr B B B B Cr B B B B Cr B B B B Cr B B B B Cr B B B B Cr B B B B Cr", "substrate_atoms": 160, "positions_from_the_learned_potential_A": [[0.71, 0.56, 7.19], [0.71, 1.53, 7.15], [2.13, 4.17, 8.19], [0.71, 3.04, 8.6], [2.13, 0.9, 9.63], [0.71, 1.98, 10.1], [2.12, 3.99, 10.64], [2.13, 3.04, 10.96], [0.71, 1.31, 11.98], [0.71, 0.37, 12.32], [2.13, 2.38, 12.81], [0.71, 3.46, 13.33], [2.13, 1.28, 14.3], [0.71, 0.2, 14.82], [2.13, 2.55, 15.31], [2.13, 3.49, 15.65], [0.71, 0.87, 16.67], [0.71, 1.81, 17.01], [2.13, 4.16, 17.5], [0.71, 3.08, 18.02], [2.13, 0.9, 18.99], [0.71, 1.98, 19.51], [2.13, 3.99, 20.0], [2.13, 3.05, 20.34], [0.71, 1.32, 21.33], [0.71, 0.4, 21.67], [2.13, 2.4, 22.14], [0.71, 3.49, 22.66], [2.13, 1.35, 23.57], [0.71, 0.36, 24.14], [2.13, 4.03, 26.12], [2.13, 3.74, 25.15], [0.71, 4.92, 7.19], [0.71, 5.89, 7.15], [2.13, 8.53, 8.19], [0.71, 7.4, 8.6], [2.13, 5.26, 9.63], [0.71, 6.34, 10.1], [2.12, 8.35, 10.64], [2.13, 7.4, 10.96], [0.71, 5.67, 11.98], [0.71, 4.73, 12.32], [2.13, 6.74, 12.81], [0.71, 7.82, 13.33], [2.13, 5.64, 14.3], [0.71, 4.56, 14.82], [2.13, 6.91, 15.31], [2.13, 7.85, 15.65], [0.71, 5.23, 16.67], [0.71, 6.17, 17.01], [2.13, 8.52, 17.5], [0.71, 7.44, 18.02], [2.13, 5.26, 18.99], [0.71, 6.34, 19.51], [2.13, 8.35, 20.0], [2.13, 7.41, 20.34], [0.71, 5.66, 21.36], [0.71, 4.71, 21.71], [2.13, 6.71, 22.15], [0.71, 7.78, 22.71], [2.13, 5.66, 23.71], [0.71, 4.46, 24.15], [2.13, 6.81, 24.57], [2.13, 7.76, 25.05], [0.71, 9.28, 7.19], [0.71, 10.25, 7.15], [2.13, 12.89, 8.19], [0.71, 11.76, 8.6], [2.13, 9.62, 9.63], [0.71, 10.7, 10.1], [2.12, 12.71, 10.64], [2.13, 11.76, 10.96], [0.71, 10.03, 11.98], [0.71, 9.09, 12.32], [2.13, 11.1, 12.81], [0.71, 12.18, 13.33], [2.13, 10.0, 14.3], [0.71, 8.92, 14.82], [2.13, 11.27, 15.31], [2.13, 12.21, 15.65], [0.71, 9.59, 16.67], [0.71, 10.53, 17.01], [2.13, 12.87, 17.5], [0.71, 11.8, 18.02], [2.13, 9.62, 18.99], [0.71, 10.69, 19.51], [2.13, 12.71, 20.0], [2.13, 11.77, 20.34], [0.71, 10.0, 21.41], [0.71, 9.05, 21.72], [2.12, 11.04, 22.22], [0.71, 12.09, 22.75], [2.12, 9.93, 23.85], [0.71, 8.78, 24.21], [2.12, 11.34, 24.87], [2.12, 12.32, 25.07], [0.71, 13.64, 7.19], [0.71, 14.61, 7.15], [2.13, 17.25, 8.19], [0.71, 16.12, 8.6], [2.13, 13.98, 9.63], [0.71, 15.06, 10.1], [2.12, 17.07, 10.64], [2.13, 16.12, 10.96], [0.71, 14.39, 11.98], [0.71, 13.45, 12.32], [2.13, 15.46, 12.81], [0.71, 16.54, 13.33], [2.13, 14.36, 14.3], [0.71, 13.28, 14.82], [2.13, 15.63, 15.31], [2.13, 16.57, 15.65], [0.71, 13.95, 16.67], [0.71, 14.89, 17.01], [2.13, 17.23, 17.5], [0.71, 16.16, 18.02], [2.13, 13.98, 18.99], [0.71, 15.05, 19.51], [2.13, 17.07, 20.0], [2.13, 16.13, 20.34], [0.71, 14.39, 21.39], [0.71, 13.44, 21.65], [2.12, 15.46, 22.23], [0.71, 16.5, 22.76], [2.12, 14.32, 23.71], [0.71, 13.26, 24.1], [2.12, 16.05, 25.64], [2.12, 16.94, 25.23], [0.71, 18.0, 7.19], [0.71, 18.97, 7.15], [2.13, 21.61, 8.19], [0.71, 20.48, 8.6], [2.13, 18.34, 9.63], [0.71, 19.41, 10.1], [2.12, 21.42, 10.64], [2.13, 20.48, 10.96], [0.71, 18.75, 11.98], [0.71, 17.81, 12.32], [2.13, 19.82, 12.81], [0.71, 20.9, 13.33], [2.13, 18.72, 14.3], [0.71, 17.64, 14.82], [2.13, 19.99, 15.31], [2.13, 20.93, 15.65], [0.71, 18.3, 16.67], [0.71, 19.25, 17.01], [2.13, 21.59, 17.5], [0.71, 20.52, 18.02], [2.13, 18.34, 18.99], [0.71, 19.41, 19.51], [2.13, 21.43, 20.0], [2.13, 20.48, 20.34], [0.71, 18.79, 21.39], [0.71, 17.85, 21.68], [2.13, 19.87, 22.25], [0.71, 20.91, 22.8], [2.12, 18.72, 23.7], [0.71, 17.68, 24.13], [2.12, 21.0, 26.03], [2.12, 21.73, 25.35], [0.7, 11.81, 37.65], [0.69, 8.3, 37.39], [2.11, 10.89, 37.56], [2.11, 9.24, 37.15], [2.11, 12.65, 36.42], [2.12, 10.61, 35.64], [2.12, 8.93, 35.29], [0.7, 11.64, 35.08], [0.7, 7.91, 34.76], [0.7, 9.91, 34.02], [0.7, 11.92, 33.25], [0.7, 8.18, 32.95], [2.12, 10.9, 32.73], [2.11, 9.19, 32.43], [2.12, 12.63, 31.66], [2.12, 10.65, 30.9], [2.12, 8.94, 30.62], [0.7, 11.68, 30.32], [0.7, 7.94, 30.16], [0.7, 9.88, 29.36], [0.7, 11.83, 28.42], [0.7, 8.13, 28.17], [2.11, 10.84, 27.95], [2.11, 9.1, 27.85], [2.12, 12.62, 27.01], [0.7, 6.36, 37.65], [0.69, 2.85, 37.39], [2.11, 5.44, 37.56], [2.11, 3.79, 37.15], [2.11, 7.2, 36.42], [2.12, 5.16, 35.64], [2.12, 3.48, 35.29], [0.7, 6.19, 35.08], [0.7, 2.46, 34.76], [0.7, 4.46, 34.02], [0.7, 6.47, 33.25], [0.7, 2.73, 32.95], [2.12, 5.45, 32.73], [2.11, 3.75, 32.43], [2.12, 7.18, 31.66], [2.12, 5.21, 30.87], [2.12, 3.49, 30.61], [0.7, 6.23, 30.28], [0.7, 2.48, 30.14], [0.7, 4.42, 29.31], [0.7, 6.33, 28.32], [0.7, 2.64, 28.12], [2.11, 5.35, 27.88], [2.11, 3.61, 27.89], [2.12, 7.23, 26.97], [0.7, 0.91, 37.65], [0.69, 19.2, 37.39], [2.11, 21.78, 37.56], [2.11, 20.14, 37.15], [2.11, 1.75, 36.42], [2.12, 21.5, 35.64], [2.12, 19.83, 35.29], [0.7, 0.74, 35.08], [0.7, 18.81, 34.76], [0.7, 20.81, 34.02], [0.7, 1.02, 33.25], [0.7, 19.07, 32.95], [2.12, 0.0, 32.73], [2.11, 20.09, 32.43], [2.12, 1.73, 31.66], [2.12, 21.55, 30.88], [2.12, 19.83, 30.62], [0.7, 0.78, 30.3], [0.7, 18.82, 30.14], [0.7, 20.77, 29.34], [0.7, 0.88, 28.36], [0.7, 19.01, 28.17], [2.11, 21.7, 28.0], [2.12, 19.96, 27.86], [2.11, 1.64, 26.92], [0.7, 17.26, 37.65], [0.69, 13.75, 37.39], [2.11, 16.33, 37.56], [2.11, 14.69, 37.15], [2.11, 18.09, 36.42], [2.12, 16.06, 35.64], [2.12, 14.38, 35.29], [0.7, 17.09, 35.08], [0.7, 13.36, 34.76], [0.7, 15.36, 34.02], [0.7, 17.37, 33.25], [0.7, 13.62, 32.95], [2.12, 16.35, 32.73], [2.11, 14.64, 32.43], [2.12, 18.08, 31.66], [2.12, 16.09, 30.9], [2.12, 14.38, 30.62], [0.7, 17.12, 30.32], [0.7, 13.38, 30.14], [0.7, 15.33, 29.36], [0.7, 17.25, 28.42], [0.7, 13.58, 28.16], [2.11, 16.26, 27.98], [2.12, 14.55, 27.83], [2.12, 18.03, 26.98]], "relaxed_positions_A": [[0.71, 0.56, 7.19], [0.71, 1.53, 7.15], [2.13, 4.17, 8.19], [0.71, 3.04, 8.6], [2.13, 0.9, 9.63], [0.71, 1.98, 10.1], [2.12, 3.99, 10.64], [2.13, 3.04, 10.96], [0.71, 1.31, 11.98], [0.71, 0.37, 12.32], [2.13, 2.38, 12.81], [0.71, 3.46, 13.33], [2.13, 1.28, 14.3], [0.71, 0.2, 14.82], [2.13, 2.55, 15.31], [2.13, 3.49, 15.65], [0.71, 0.87, 16.67], [0.71, 1.81, 17.01], [2.13, 4.16, 17.5], [0.71, 3.08, 18.02], [2.13, 0.9, 18.99], [0.71, 1.98, 19.51], [2.13, 3.99, 20.0], [2.13, 3.05, 20.34], [0.71, 1.32, 21.31], [0.71, 0.4, 21.66], [2.13, 2.4, 22.16], [0.71, 3.49, 22.65], [2.13, 1.33, 23.56], [0.71, 0.34, 24.16], [2.13, 4.05, 26.1], [2.13, 3.71, 25.14], [0.71, 4.92, 7.19], [0.71, 5.89, 7.15], [2.13, 8.53, 8.19], [0.71, 7.4, 8.6], [2.13, 5.26, 9.63], [0.71, 6.34, 10.1], [2.12, 8.35, 10.64], [2.13, 7.4, 10.96], [0.71, 5.67, 11.98], [0.71, 4.73, 12.32], [2.13, 6.74, 12.81], [0.71, 7.82, 13.33], [2.13, 5.64, 14.3], [0.71, 4.56, 14.82], [2.13, 6.91, 15.31], [2.13, 7.85, 15.65], [0.71, 5.23, 16.67], [0.71, 6.17, 17.01], [2.13, 8.52, 17.5], [0.71, 7.44, 18.02], [2.13, 5.26, 18.99], [0.71, 6.34, 19.51], [2.13, 8.35, 20.0], [2.13, 7.41, 20.34], [0.71, 5.66, 21.35], [0.71, 4.71, 21.7], [2.13, 6.7, 22.17], [0.71, 7.79, 22.69], [2.13, 5.64, 23.69], [0.71, 4.45, 24.17], [2.13, 6.87, 24.59], [2.12, 7.8, 25.04], [0.71, 9.28, 7.19], [0.71, 10.25, 7.15], [2.13, 12.89, 8.19], [0.71, 11.76, 8.6], [2.13, 9.62, 9.63], [0.71, 10.7, 10.1], [2.12, 12.71, 10.64], [2.13, 11.76, 10.96], [0.71, 10.03, 11.98], [0.71, 9.09, 12.32], [2.13, 11.1, 12.81], [0.71, 12.18, 13.33], [2.13, 10.0, 14.3], [0.71, 8.92, 14.82], [2.13, 11.27, 15.31], [2.13, 12.21, 15.65], [0.71, 9.59, 16.67], [0.71, 10.53, 17.01], [2.13, 12.87, 17.5], [0.71, 11.8, 18.02], [2.13, 9.62, 18.99], [0.71, 10.69, 19.51], [2.13, 12.71, 20.0], [2.13, 11.77, 20.34], [0.71, 10.0, 21.38], [0.71, 9.05, 21.69], [2.13, 11.04, 22.24], [0.71, 12.09, 22.73], [2.12, 9.93, 23.8], [0.71, 8.8, 24.19], [2.12, 11.35, 24.87], [2.12, 12.32, 25.06], [0.71, 13.64, 7.19], [0.71, 14.61, 7.15], [2.13, 17.25, 8.19], [0.71, 16.12, 8.6], [2.13, 13.98, 9.63], [0.71, 15.06, 10.1], [2.12, 17.07, 10.64], [2.13, 16.12, 10.96], [0.71, 14.39, 11.98], [0.71, 13.45, 12.32], [2.13, 15.46, 12.81], [0.71, 16.54, 13.33], [2.13, 14.36, 14.3], [0.71, 13.28, 14.82], [2.13, 15.63, 15.31], [2.13, 16.57, 15.65], [0.71, 13.95, 16.67], [0.71, 14.89, 17.01], [2.13, 17.23, 17.5], [0.71, 16.16, 18.02], [2.13, 13.98, 18.99], [0.71, 15.05, 19.51], [2.13, 17.07, 20.0], [2.13, 16.13, 20.34], [0.71, 14.39, 21.36], [0.71, 13.44, 21.63], [2.13, 15.46, 22.25], [0.71, 16.49, 22.76], [2.12, 14.31, 23.68], [0.71, 13.26, 24.11], [2.12, 16.06, 25.72], [2.12, 16.92, 25.23], [0.71, 18.0, 7.19], [0.71, 18.97, 7.15], [2.13, 21.61, 8.19], [0.71, 20.48, 8.6], [2.13, 18.34, 9.63], [0.71, 19.41, 10.1], [2.12, 21.42, 10.64], [2.13, 20.48, 10.96], [0.71, 18.75, 11.98], [0.71, 17.81, 12.32], [2.13, 19.82, 12.81], [0.71, 20.9, 13.33], [2.13, 18.72, 14.3], [0.71, 17.64, 14.82], [2.13, 19.99, 15.31], [2.13, 20.93, 15.65], [0.71, 18.3, 16.67], [0.71, 19.25, 17.01], [2.13, 21.59, 17.5], [0.71, 20.52, 18.02], [2.13, 18.34, 18.99], [0.71, 19.41, 19.51], [2.13, 21.43, 20.0], [2.13, 20.48, 20.34], [0.71, 18.78, 21.37], [0.71, 17.84, 21.68], [2.13, 19.85, 22.27], [0.71, 20.9, 22.8], [2.12, 18.7, 23.68], [0.71, 17.66, 24.16], [2.12, 21.0, 26.06], [2.12, 21.71, 25.35], [0.7, 11.76, 37.7], [0.7, 8.25, 37.44], [2.12, 10.84, 37.61], [2.12, 9.19, 37.2], [2.12, 12.6, 36.47], [2.12, 10.56, 35.69], [2.12, 8.88, 35.34], [0.7, 11.59, 35.13], [0.7, 7.86, 34.81], [0.7, 9.86, 34.07], [0.71, 11.87, 33.3], [0.7, 8.13, 33.0], [2.12, 10.85, 32.78], [2.12, 9.15, 32.48], [2.12, 12.58, 31.71], [2.12, 10.59, 30.94], [2.12, 8.88, 30.64], [0.7, 11.61, 30.37], [0.7, 7.88, 30.15], [0.7, 9.85, 29.39], [0.7, 11.83, 28.51], [0.7, 8.1, 28.22], [2.12, 10.82, 28.0], [2.12, 9.09, 27.89], [2.12, 12.58, 27.05], [0.7, 6.31, 37.7], [0.7, 2.8, 37.44], [2.12, 5.39, 37.61], [2.12, 3.74, 37.2], [2.12, 7.15, 36.47], [2.12, 5.11, 35.69], [2.12, 3.43, 35.34], [0.7, 6.14, 35.13], [0.7, 2.41, 34.81], [0.7, 4.41, 34.07], [0.71, 6.42, 33.3], [0.7, 2.68, 33.0], [2.12, 5.4, 32.78], [2.12, 3.7, 32.48], [2.12, 7.13, 31.71], [2.12, 5.14, 30.92], [2.12, 3.43, 30.63], [0.7, 6.17, 30.33], [0.7, 2.42, 30.13], [0.7, 4.39, 29.38], [0.7, 6.34, 28.42], [0.7, 2.63, 28.16], [2.12, 5.34, 27.91], [2.12, 3.61, 27.92], [2.12, 7.19, 27.01], [0.7, 0.86, 37.7], [0.7, 19.15, 37.44], [2.12, 21.74, 37.61], [2.12, 20.09, 37.2], [2.12, 1.7, 36.47], [2.12, 21.46, 35.69], [2.12, 19.78, 35.34], [0.7, 0.69, 35.13], [0.7, 18.76, 34.81], [0.7, 20.76, 34.07], [0.71, 0.97, 33.3], [0.7, 19.03, 33.0], [2.12, -0.05, 32.78], [2.12, 20.04, 32.48], [2.12, 1.69, 31.71], [2.12, 21.49, 30.94], [2.12, 19.78, 30.64], [0.7, 0.72, 30.36], [0.7, 18.76, 30.14], [0.7, 20.74, 29.41], [0.7, 0.89, 28.46], [0.7, 19.0, 28.21], [2.12, 21.68, 28.05], [2.12, 19.96, 27.86], [2.12, 1.63, 26.98], [0.7, 17.21, 37.7], [0.7, 13.7, 37.44], [2.12, 16.29, 37.61], [2.12, 14.64, 37.2], [2.12, 18.05, 36.47], [2.12, 16.01, 35.69], [2.12, 14.33, 35.34], [0.7, 17.04, 35.13], [0.7, 13.31, 34.81], [0.7, 15.31, 34.07], [0.71, 17.32, 33.3], [0.7, 13.58, 33.0], [2.12, 16.3, 32.78], [2.12, 14.6, 32.48], [2.12, 18.03, 31.71], [2.12, 16.03, 30.94], [2.12, 14.33, 30.64], [0.7, 17.06, 30.36], [0.7, 13.31, 30.13], [0.7, 15.3, 29.39], [0.7, 17.26, 28.49], [0.7, 13.56, 28.21], [2.12, 16.25, 28.02], [2.12, 14.53, 27.84], [2.12, 18.04, 27.03]], "largest_force_eV_per_A": 0.085}, "notes_on_the_results": {"warnings": ["The joined cell has rearranged, moving an atom of H in AlO₂H by 2.1 Å, and another search could end elsewhere."]}, "run_times": ["structure search with the learned potential PET-MAD and D3 (260 atoms): 1,470 s on 16 vCPUs (AMD EPYC).", "r²SCAN+rVV10 potentials and edges of a bulk crystal in our DFT code (16 atoms): 8 s on 16 vCPUs (AMD EPYC).", "HSE06 band edges of a bulk crystal in our DFT code (16 atoms): 5 s on 16 vCPUs (AMD EPYC).", "r²SCAN+rVV10 relaxation of a slab in our DFT code, 7 runs (100 to 260 atoms): 94 to 2,433 s each on 16 vCPUs (AMD EPYC, Intel Xeon).", "r²SCAN+rVV10 single point of a slab in our DFT code, 7 runs (100 to 260 atoms): 50 to 396 s each on 16 vCPUs (AMD EPYC)."]}